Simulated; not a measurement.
{"formula": "Ba5In2Ge", "space_group": "I4/mcm", "property": "plasma frequency and Fermi velocity", "method": {"name": "r²SCAN", "program": "The DFT code and BoltzTraP2 26.3.1", "known_error": "In our tests on 28 metals, its plasma frequencies missed the measured ones by 13% in the median and were mostly too high, most of all in the magnets Fe and FeSn, at 1.7 and 2.6 times the measured."}, "notes": ["BoltzTraP2 interpolated the bands from 89 irreducible k-points. The sums over the Fermi surface are at 300 K, without spin–orbit coupling. The plasma frequency is Drude's, unscreened. All electrons are taken to have one mean free path λ, which isn't calculated. Correlations that make electrons heavier are left out.", "These are the figures of the magnetic order that is given, and can change much with that order."], "caution": "The crystal's structure or ground state is in some doubt; see the notes after the results.", "values": {"plasma_frequency_eV": 1.69, "rms_fermi_velocity_1e5_m_per_s": 3.17, "resistivity_times_mean_free_path_1e-16_ohm_m2": 59.1, "lowest_plasma_frequency_eV": 1.09, "highest_plasma_frequency_eV": 1.91, "resistivity_times_mean_free_path_along_best_axis_1e-16_ohm_m2": 46.4, "resistivity_times_mean_free_path_along_worst_axis_1e-16_ohm_m2": 131, "spin_polarisation_of_current_percent": 45}, "structure": {"cell": {"a": 8.904, "c": 17.17}, "sites": [["Ba", "4c", 0, 0, 0], ["Ba", "16l", 0.1834, 0.6834, 0.1502], ["In", "8h", 0.3894, 0.8894, 0], ["Ge", "4a", 0, 0, 0.25]], "relaxed_in": "r²SCAN", "starting_structure": "a guess, made by putting other elements into a known structure and scaling its cell"}, "ground_state": {"method": "r²SCAN", "program": "dft", "energy_above_hull_meV_per_atom": 68, "magnetic_order": "ferromagnetic", "kind_of_order_is_decided_in_this_method": false}, "notes_on_the_results": {"notes": ["The plasma frequency is 1.91 eV in the ab plane and 1.09 along c, with a root mean square of 1.69.", "The resistivity times λ is 46.4 × 10⁻¹⁶ Ω m² in the ab plane and 131 along c, with a harmonic mean of 59.1.", "The mean plasma frequency is 1.43 eV for the majority spin and 0.88 eV for the minority spin, which add in squares. In these sums the two spins have 0.37 and 0.09 states per eV and atom, with root-mean-square velocities of 3.00 and 3.85 × 10⁵ m/s. With one relaxation time, the current's spin polarisation is 45%, in favour of the majority spin.", "The remaining notes are on the crystal's structure and ground state.", "The magnetic order is undecided, since the lowest states are too close to rank with confidence. DFT often gives a metal weak moments that the real one lacks, so this one's may not be real."]}, "run_times": {"this_property": ["r²SCAN single point with band energies, 5 runs (16 atoms, 147 k-points, spin-polarised): from 37 s (bands at 20 k-points) to 2.2 min (bands at 320 k-points) on 16 vCPUs (AMD EPYC), summing to 6.6 min.", "BoltzTraP2, band interpolation and Boltzmann transport, 3 runs (16 atoms, 18 bands): from 3 s (20 irreducible k-points) to 4 s (89 irreducible k-points) on 4 vCPUs (AMD EPYC), summing to 10 s.", "Together these used 1.8 vCPU-hours."]}}